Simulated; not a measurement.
{"material": "Pnma PtSi(101) on P2₁/m ZrSe₃(001)", "family": "metals on semiconductors and insulators", "design": {"substrate": "ZrSe3", "film": "PtSi", "fit": 1}, "method": "One abrupt interface between two stoichiometric slabs in vacuum, at 0 K, with the film strained to the substrate. Indices are on the axes of each space group's standard setting. Each crystal was relaxed beforehand in r²SCAN+rVV10 in VASP. The learned potential PET-MAD ranked its faces and endings, and with D3 chose the arrangement, and but for magnetic metals and some other magnets set the film's thinning and inner displacements and each slab's far face, which DFT holds as they are. r²SCAN+rVV10 in our DFT code (PAW, 480 eV, dipole correction) relaxed up to 6 Å on each side of the interface, and the same atoms of each slab alone, for up to three pairs of endings. The values are those of the pair with the highest work of separation less the cost of its two cuts, which is the potential's less what the bare slabs gain in DFT. Band edges are those of the unstrained bulk crystals in HSE06, plus any spin–orbit shift from r²SCAN in VASP, lined up by the atoms' potentials in each slab's middle, and followed to the interface along any field there.", "check_against_measurements": {"summary": "The barriers were compared with published measurements on 249 pairs, whatever face was measured and with a pair's two barriers related by its measured gap, and were 0.45 eV off for electrons and 0.53 for holes (root mean square), with the largest misses on wide gaps. Their differences between two substrates under one metal beat predicting none, though for electrons only narrowly without the gaps of over 5 eV, but those between two metals on one substrate didn't: they were 0.44 eV off against 0.38, though 70% of those measured at 0.2 eV or more had the right sign. The works were compared with those of 62 pairs, mostly from liquid drops on ceramics or glass and then raised by 28% (the median by which the solid metals' calculated surface energies exceed their liquids' measured surface tensions), and were 0.76 J/m² too high on average, most of all on nitrides, SiC and diamond, and their differences were worse than predicting none (1.04 against 0.54 J/m²). The dipole is unchecked. Where two metals' barriers were calculated to differ by 0.65 eV or more, the measured difference was typically a third of that, so a ranking of metals is the calculation's, and may not hold in real contacts. The 25 electron barriers that were calculated at 0.6 eV or less, with 1.5 eV or more for holes, were 0.5 eV too low on average. About a fifth of the library was added after this comparison: most of its magnets, ordered alloys and semimetals, every crystal of over 24 atoms, and those with Pr, Nd or a noble gas. Eleven electron barriers with those metals, seven of them Cr's, were then 0.77 eV off, or 0.43 without Cr on BN, which was 2.2 eV too low. Three more were stopped unfinished.", "properties": {"electron barrier": {"bar": "missed, with an error in a change of substrate of 0.63 eV, against a bar of 0.40 and 1.31 for predicting no change", "least_change_taken_as_resolved": "0.65 eV"}, "hole barrier": {"bar": "missed, with an error in a change of substrate of 0.80 eV, against a bar of 0.40 and 1.71 for predicting no change", "least_change_taken_as_resolved": "0.8 eV"}}, "failed": {"a barrier's change between two metals on one substrate": "an error of 0.44 eV, against a bar of 0.40 and 0.38 for predicting no change", "work of separation": "an error in a change of 1.04 J/m², against a bar of 0.45 and 0.54 for predicting no change"}}, "known_limit": "Against measurements of liquid metals on crystals with a gap, this method's works of separation did worse than predicting no change. They are those of ideal, clean faces, and can be many times the measured ones, above all on diamond, SiC and nitrides.", "warnings": ["Nothing tests how far the two crystals would react in time, or whether this interface could be grown. Other faces, endings or oxygen contents can give very different values."], "caution": "Some of these results are doubtful; see the notes after them.", "substrate": {"formula": "ZrSe3", "space_group": "P2_1/m", "lattice_lengths_A": [5.418, 3.761, 9.544], "face": "(001)", "cells_in_the_ending": 1, "outer_planes_before_relaxing": "Se₂, Zr at 1.7 Å, Se at 2.6 Å", "on_the_relaxed_bare_face": "each element's outermost atom lies at a depth of 0.0 Å for Se and 1.6 Å for Zr", "hse06_gap_eV": 0.95, "r2scan_rvv10_gap_without_spin_orbit_coupling_eV": 0.56, "spin_orbit_coupling_included": true, "bare_ionisation_energy_eV": 5.7, "bare_electron_affinity_eV": 4.76}, "film": {"formula": "PtSi", "space_group": "Pnma", "lattice_lengths_A": [5.611, 3.606, 5.932], "face": "(101)", "cells_in_the_ending": 1, "outer_planes_before_relaxing": "Pt₂Si, Si at 0.9 Å, Si at 1.7 Å, Pt₂Si at 2.5 Å", "on_the_relaxed_bare_face": "each element's outermost atom lies at a depth of 0.0 Å for Si and 0.1 Å for Pt", "note": "The lattice lengths are the unstrained crystal's, and the bare levels the strained film's.", "bare_work_function_eV": 5.1}, "fit": "2 cells of PtSi(101) on 3 of ZrSe₃(001), with [010] along [010], in 61.1 Å² and 120 atoms; the film is strained by +4.3% and −0.5% in the plane and −1.9% along its normal", "values": {"electron_barrier_eV": 0.2, "hole_barrier_eV": 0.75, "work_of_separation_J_per_m2": 0.96, "shortest_distance_across_A": 2.42, "interface_dipole_eV": 0.15}, "standard_errors": {"electron_barrier_eV": 0.2, "hole_barrier_eV": 0.2, "interface_dipole_eV": 0.2}, "definitions": {"electron_barrier_eV": "The substrate's conduction edge less the Fermi level.", "hole_barrier_eV": "The Fermi level less the substrate's valence edge.", "work_of_separation_J_per_m2": "The energy to part the interface into two relaxed slabs, with the film still strained.", "shortest_distance_across_A": "The shortest distance between an atom of the substrate and one of the film.", "interface_dipole_eV": "How far joining raises the film's levels against the substrate's, from where a common vacuum level puts them.", "standard_errors": "Rough allowances for tied endings, a field in a slab, charge in r²SCAN's bands or a semimetal's gap on the k-mesh. They aren't statistical, and leave out the method's own error."}, "search": ["the learned potential PET-MAD, with D3's dispersion, relaxed 32 placings, and has a work of separation of 0.99 J/m² for this one", "ZrSe₃ ends, before relaxing and in one cell of its face, in Se₂, Zr at 1.7 Å, Se at 2.6 Å", "PtSi ends, before relaxing and in one cell of its face, in Pt₂Si, Si at 0.9 Å, Si at 1.7 Å, Pt₂Si at 2.5 Å"], "other_endings": [], "bonding": "shortest distance across 2.42 Å (Si–Se, the film's atom first); contacts within 1.17 times their covalent radii and 0.7 Å of both atoms' shortest: Si–Se 3.3 per nm² at 2.42–2.48 Å, Pt–Se 3.3 per nm² at 2.56–2.57 Å", "structure": {"cell_A": [[3.761, 0.0, 0.0], [0.0, 16.253, 0.0], [0.0, 0.0, 51.2]], "symbols": "Se Se Zr Se Se Zr Se Se Se Se Zr Se Se Zr Se Se Se Se Zr Se Se Zr Se Se Se Se Zr Se Se Zr Se Se Se Se Zr Se Se Zr Se Se Se Se Zr Se Se Zr Se Se Se Se Zr Se Se Zr Se Se Se Se Zr Se Se Zr Se Se Se Se Zr Se Se Zr Se Se Pt Pt Si Si Si Si Pt Pt Pt Pt Si Si Si Si Pt Pt Pt Pt Si Si Si Si Pt Pt Pt Pt Si Si Si Si Pt Pt Pt Pt Si Si Si Si Pt Pt Pt Pt Si Si Si Si Pt Pt", "substrate_atoms": 72, "positions_from_the_learned_potential_A": [[0.94, 5.23, 6.65], [0.93, 2.16, 6.67], [2.82, 0.98, 8.29], [2.82, 3.69, 9.28], [0.94, 0.98, 10.28], [0.94, 3.69, 11.26], [2.82, 2.49, 12.87], [2.82, 4.84, 12.92], [0.94, 1.06, 16.1], [0.94, 3.41, 16.16], [2.82, 2.21, 17.76], [2.82, 4.92, 18.74], [0.94, 2.21, 19.75], [0.94, 4.92, 20.73], [2.82, 3.72, 22.33], [2.82, 0.66, 22.39], [0.94, 2.29, 25.57], [0.94, 4.64, 25.62], [2.82, 3.45, 27.23], [2.81, 0.74, 28.3], [0.96, 3.43, 29.19], [0.93, 0.73, 30.29], [2.83, 4.81, 31.64], [2.93, 2.13, 31.87], [0.94, 10.65, 6.65], [0.93, 7.57, 6.67], [2.82, 6.4, 8.29], [2.82, 9.11, 9.28], [0.94, 6.4, 10.28], [0.94, 9.11, 11.26], [2.82, 7.91, 12.87], [2.82, 10.26, 12.92], [0.94, 6.47, 16.1], [0.94, 8.83, 16.16], [2.82, 7.63, 17.76], [2.82, 10.34, 18.74], [0.94, 7.63, 19.75], [0.94, 10.34, 20.73], [2.82, 9.14, 22.33], [2.82, 6.08, 22.39], [0.94, 7.71, 25.57], [0.94, 10.06, 25.62], [2.82, 8.86, 27.23], [2.77, 6.16, 28.2], [0.93, 8.86, 29.23], [0.87, 6.15, 30.16], [2.96, 10.28, 31.87], [2.56, 7.38, 31.87], [0.94, 16.07, 6.65], [0.93, 12.99, 6.67], [2.82, 11.81, 8.29], [2.82, 14.52, 9.28], [0.94, 11.81, 10.28], [0.94, 14.52, 11.26], [2.82, 13.33, 12.87], [2.82, 15.68, 12.92], [0.94, 11.89, 16.1], [0.94, 14.25, 16.16], [2.82, 13.05, 17.76], [2.82, 15.76, 18.74], [0.94, 13.04, 19.75], [0.94, 15.76, 20.73], [2.82, 14.56, 22.33], [2.82, 11.5, 22.39], [0.94, 13.13, 25.57], [0.94, 15.48, 25.62], [2.82, 14.28, 27.23], [2.87, 11.57, 28.25], [0.94, 14.29, 29.19], [1.01, 11.6, 30.23], [2.67, 15.59, 31.84], [2.88, 13.02, 31.66], [3.56, 11.82, 44.45], [1.7, 7.68, 44.41], [1.68, 13.34, 44.55], [1.7, 10.07, 43.88], [3.58, 7.93, 43.06], [3.58, 12.69, 42.3], [3.58, 10.22, 42.1], [1.7, 14.22, 42.08], [3.57, 7.83, 40.61], [1.7, 11.85, 40.56], [1.7, 9.43, 40.48], [1.7, 14.22, 39.72], [3.58, 12.14, 39.03], [3.56, 8.81, 38.3], [3.6, 14.5, 38.18], [1.62, 10.43, 38.17], [3.48, 12.14, 36.64], [1.75, 8.09, 36.69], [1.65, 13.73, 36.45], [1.68, 10.41, 35.74], [3.64, 8.28, 34.96], [3.61, 13.14, 34.16], [3.57, 10.66, 34.3], [1.74, 14.71, 34.33], [3.56, 3.69, 44.45], [1.7, 15.81, 44.41], [1.68, 5.21, 44.55], [1.7, 1.94, 43.88], [3.58, 16.06, 43.06], [3.58, 4.56, 42.3], [3.58, 2.1, 42.1], [1.7, 6.09, 42.08], [3.57, 15.96, 40.61], [1.7, 3.73, 40.56], [1.7, 1.3, 40.48], [1.7, 6.09, 39.72], [3.58, 4.01, 39.03], [3.57, 0.69, 38.31], [3.6, 6.37, 38.18], [1.65, 2.31, 38.17], [3.5, 4.0, 36.64], [1.72, 16.2, 36.7], [1.67, 5.61, 36.45], [1.68, 2.27, 35.74], [3.61, 0.14, 34.98], [3.65, 5.0, 34.21], [3.57, 2.51, 34.31], [1.77, 6.6, 34.32]], "relaxed_positions_A": [[0.94, 5.23, 6.65], [0.93, 2.16, 6.67], [2.82, 0.98, 8.29], [2.82, 3.69, 9.28], [0.94, 0.98, 10.28], [0.94, 3.69, 11.26], [2.82, 2.49, 12.87], [2.82, 4.84, 12.92], [0.94, 1.06, 16.1], [0.94, 3.41, 16.16], [2.82, 2.21, 17.76], [2.82, 4.92, 18.74], [0.94, 2.21, 19.75], [0.94, 4.92, 20.73], [2.82, 3.72, 22.33], [2.82, 0.66, 22.39], [0.94, 2.29, 25.57], [0.94, 4.64, 25.62], [2.82, 3.45, 27.23], [2.83, 0.74, 28.22], [0.95, 3.44, 29.2], [0.96, 0.73, 30.21], [2.86, 4.8, 31.61], [2.89, 1.97, 31.91], [0.94, 10.65, 6.65], [0.93, 7.57, 6.67], [2.82, 6.4, 8.29], [2.82, 9.11, 9.28], [0.94, 6.4, 10.28], [0.94, 9.11, 11.26], [2.82, 7.91, 12.87], [2.82, 10.26, 12.92], [0.94, 6.47, 16.1], [0.94, 8.83, 16.16], [2.82, 7.63, 17.76], [2.82, 10.34, 18.74], [0.94, 7.63, 19.75], [0.94, 10.34, 20.73], [2.82, 9.14, 22.33], [2.82, 6.08, 22.39], [0.94, 7.71, 25.57], [0.94, 10.06, 25.62], [2.82, 8.86, 27.23], [2.82, 6.17, 28.22], [0.93, 8.86, 29.21], [0.94, 6.22, 30.22], [2.81, 10.09, 31.89], [2.78, 7.52, 31.81], [0.94, 16.07, 6.65], [0.93, 12.99, 6.67], [2.82, 11.81, 8.29], [2.82, 14.52, 9.28], [0.94, 11.81, 10.28], [0.94, 14.52, 11.26], [2.82, 13.33, 12.87], [2.82, 15.68, 12.92], [0.94, 11.89, 16.1], [0.94, 14.25, 16.16], [2.82, 13.05, 17.76], [2.82, 15.76, 18.74], [0.94, 13.04, 19.75], [0.94, 15.76, 20.73], [2.82, 14.56, 22.33], [2.82, 11.5, 22.39], [0.94, 13.13, 25.57], [0.94, 15.48, 25.62], [2.82, 14.28, 27.23], [2.82, 11.55, 28.26], [0.94, 14.28, 29.18], [0.94, 11.49, 30.26], [2.83, 15.73, 31.76], [2.8, 12.98, 31.58], [3.07, 11.52, 44.55], [1.2, 7.39, 44.52], [1.19, 13.05, 44.66], [1.21, 9.77, 43.99], [3.08, 7.64, 43.17], [3.09, 12.4, 42.41], [3.09, 9.93, 42.21], [1.21, 13.92, 42.19], [3.08, 7.53, 40.72], [1.21, 11.56, 40.67], [1.21, 9.14, 40.58], [1.21, 13.92, 39.83], [3.09, 11.85, 39.13], [3.04, 8.56, 38.39], [3.13, 14.24, 38.32], [1.13, 10.16, 38.25], [3.02, 11.93, 36.8], [1.16, 7.81, 36.8], [1.15, 13.46, 36.53], [1.08, 10.19, 35.78], [3.05, 8.08, 35.13], [2.81, 12.88, 34.0], [2.95, 10.47, 34.42], [0.87, 14.34, 34.42], [3.07, 3.4, 44.55], [1.2, 15.51, 44.52], [1.19, 4.92, 44.66], [1.21, 1.64, 43.99], [3.08, 15.76, 43.17], [3.09, 4.27, 42.41], [3.09, 1.8, 42.21], [1.21, 5.8, 42.19], [3.08, 15.66, 40.72], [1.21, 3.43, 40.67], [1.21, 1.01, 40.58], [1.21, 5.79, 39.83], [3.09, 3.72, 39.13], [3.08, 0.43, 38.4], [3.08, 6.12, 38.33], [1.17, 2.02, 38.24], [3.05, 3.81, 36.79], [1.32, 15.9, 36.75], [1.18, 5.34, 36.56], [1.22, 2.05, 35.78], [3.16, -0.02, 35.15], [3.12, 4.82, 34.08], [3.1, 2.37, 34.43], [1.25, 6.3, 34.48]], "largest_force_eV_per_A": 0.052}, "notes_on_the_results": {"warnings": ["The Fermi level has reached r²SCAN's own conduction band, whose carriers hold it back, so the barriers are less sure. The edges are read just behind the relaxed atoms."]}, "run_times": ["structure search with the learned potential PET-MAD and D3 (120 atoms): 202 s on 16 vCPUs (AMD EPYC).", "r²SCAN+rVV10 potentials and edges of a bulk crystal in our DFT code (8 atoms): 10 s on 16 vCPUs (AMD EPYC).", "HSE06 band edges of a bulk crystal in our DFT code (8 atoms): 9 s on 16 vCPUs (AMD EPYC).", "r²SCAN+rVV10 relaxation of a slab in our DFT code, 3 runs (48 to 120 atoms): 69 to 1,748 s each on 16 vCPUs (AMD EPYC, Intel Xeon).", "r²SCAN+rVV10 single point of a slab in our DFT code, 3 runs (48 to 120 atoms): 35 to 291 s each on 16 vCPUs (AMD EPYC, Intel Xeon)."]}